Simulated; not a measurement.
{"property": "nucleation of a metal on a surface: a small cluster, flat against heaped", "metal": "Au", "atoms": 6, "substrate": "α-cristobalite SiO₂(101) with 4.9 single silanols per nm²", "series": ["Au clusters on α-cristobalite SiO₂(101) with 4.9 single silanols per nm², by the number of atoms", "Clusters of 6 atoms on α-cristobalite SiO₂(101) with 4.9 single silanols per nm², by the metal", "Clusters of 6 Au atoms, by the substrate"], "slab": "The slab was cut from the bulk crystal, with two sheets of tetrahedra. Its lowest layers are held at the bulk's places, and their cut bonds are capped with H. Its top was annealed with the learned potential PET-MAD-S 1.6, and r²SCAN+rVV10 then chose among several forms. Its cell has 112 atoms.", "method": "Plane-wave PAW DFT, with a dipole correction, a 2×2 k-mesh and 0.03 eV of Gaussian smearing, from which the energies are extrapolated to none. r²SCAN+rVV10 (cutoff 570 eV) chose the structures. PBEsol (510 eV) and rev-vdW-DF2 (510 eV) relaxed those again wherever they give a value, with no wider search. All are on r²SCAN+rVV10's lattice. HSE06+D3(BJ) (510 eV) gives single points on r²SCAN+rVV10's structures. In the DFT code each final energy had a search for lower electronic states with collinear spins, which doesn't try every magnetic order. There is no spin–orbit, zero-point or thermal term, and no vibrations were calculated. The free atom is in each method's lowest state, which needn't be the real atom's.", "search": "The learned potentials PET-MAD-S v1.6.0 and PET-OMat-S v1.0.0 (with D3) and a third one relaxed 530 random, grown and altered starts, and any that split or came within 4.3 Å of its periodic image was dropped. r²SCAN+rVV10 at 450 eV on a 1×1 k-mesh shifted off Γ began to relax 23 of their low structures, and went on with 5, of which 3 had the full settings. A potential also chose some of the relaxations' steps, but every structure here ends on DFT's own forces (at most 0.06 eV/Å, or 0.08 in the other relaxed methods).", "definitions": "A cluster is heaped if an atom sits on top of others, or stands over 1.2 Å above one and clearly further from the slab, so an upright one counts. Any other is called flat, and can be tilted, puckered or even three-dimensional. Either may be a saddle. One under which a bond of the slab has parted counts apart, as reacted. Reactions, alloying and defects weren't searched for. But for their difference, the energies are of the lower of flat and heaped, and a positive binding is a gain.", "known_errors": "This method missed our own marks against measurements. In r²SCAN+rVV10, dimers' binding on metals had a median error of 47% (0.09 eV; always guessing the measured median gives 34%), too strong in 6 of 14, with the right sign in 10 of 11 changes over 0.1 eV. Lone atoms' binding, nearly all on metals, had a median error of 26% (0.53 eV; always guessing the measured median gives 15%), too strong in 21 of 26, with the right sign in 48 of 62 changes over 0.1 eV. Whether the flat cluster of six is the lower gave the observed wetting in 50 of 59 pairs, and wrongly said 'wets' in 9 and 'does not wet' in 0, while guessing that metals alone are wetted gets 50. No nitride, silica or passivated face was among these. A search of twice the effort from another seed, on 25 random pairs of this sort, ended over 0.1 eV lower for 8 of 129 structures and as much higher for 1 (by at most 1.2 eV, or 11% of that one's binding against free atoms). It found 6 forms that the first hadn't, and missed 3. With a denser mesh (and a metal one layer thicker) or a wider sheet, the binding per atom of 12 clusters of four against free atoms moved by at most 0.09 eV (2%). Heaped less flat moved by at most 0.11 eV (10% of its mean size), but for one case whose new search missed the lowest heap, by 2.0 eV.", "note": "Its flat form's atoms differ in height by 1.1 Å, so that form isn't a level layer.", "energies_eV": {"heaped less flat, for the whole cluster (positive if flat is lower)": {"r²SCAN+rVV10": -0.5, "PBEsol": -0.52, "rev-vdW-DF2": -0.42, "HSE06+D3(BJ)": -0.43}, "binding per atom, against lone adatoms": {"r²SCAN+rVV10": 1.88, "PBEsol": 1.93, "rev-vdW-DF2": 1.79, "HSE06+D3(BJ)": 1.79}, "binding of the last atom, against a lone adatom": {"r²SCAN+rVV10": 2.99, "PBEsol": 3.07, "rev-vdW-DF2": 2.85}, "energy per atom over the bulk metal": {"r²SCAN+rVV10": 1.4, "PBEsol": 1.35, "rev-vdW-DF2": 1.22}, "binding per atom, against free atoms": {"r²SCAN+rVV10": 2.42, "PBEsol": 2.38, "rev-vdW-DF2": 2.15, "HSE06+D3(BJ)": 2.13}, "binding against two clusters, of 4 and 2 atoms": {"r²SCAN+rVV10": 2.03, "PBEsol": 1.93, "rev-vdW-DF2": 1.7, "HSE06+D3(BJ)": 1.86}, "binding against two clusters, of 3 and 3 atoms": {"r²SCAN+rVV10": 3.53, "PBEsol": 3.53, "rev-vdW-DF2": 3.26}}, "agreement_on_the_sign": {"heaped less flat, for the whole cluster (positive if flat is lower)": "all 4 methods agree", "binding per atom, against lone adatoms": "all 4 methods agree"}, "structures_in_r²SCAN+rVV10": {"surface_cell_ang": [[12.86, 0.0], [-2.05, 12.69]], "flat": {"shape": "three-dimensional", "raised_atoms": 0, "distances_between_neighbours_ang": [2.59, 2.62, 2.63, 2.63, 2.64, 2.64, 2.66, 2.66, 2.97], "each_atom's_nearest_in_the_slab_ang": ["H 2.53", "H 2.53", "H 2.30", "H 2.54", "O 2.39, H 2.74", "O 2.43"], "heights_over_the_clean_slab's_highest_atom_but_H_ang": [2.09, 1.75, 2.3, 1.62, 1.22, 1.16], "largest_move_of_a_slab_atom_but_H_ang": 0.46, "bader_charge_e": 0.02, "atoms'_Hirshfeld_moments_muB": [0.0, 0.0, 0.0, 0.0, 0.0, 0.0], "moment_of_the_cell_muB": 0.0, "highest_filled_and_lowest_empty_level_on_the_mesh_from_the_vacuum_eV": [-5.9, -4.1], "binding_within_the_cluster_lifted_off_and_frozen_eV": 12.14, "binding_of_that_frozen_cluster_to_the_slab_eV": 1.89, "distance_to_its_periodic_image_ang": 7.8, "atoms_from_its_middle_ang": ["Au -1.32 1.87 0.40", "Au -0.36 -0.52 0.06", "Au 1.34 1.85 0.61", "Au 1.02 -2.74 -0.07", "Au 2.21 -0.42 -0.47", "Au -2.89 -0.03 -0.53"], "nearest_slab_atoms_ang": ["H 0.37 2.73 -1.28", "O 4.03 -0.08 -1.97", "O -5.07 0.10 -1.60", "H -1.38 -2.64 -0.88", "H 4.13 0.89 -1.91", "H 3.11 3.19 -1.15", "H -5.51 -0.76 -1.52", "O -0.16 -1.33 -3.03", "O -1.73 -3.08 -1.67", "O 0.34 3.23 -2.13", "O -3.85 1.85 -3.04", "O -2.74 -1.49 -3.48", "O 2.35 -1.18 -3.78"]}, "heaped": {"shape": "planar", "raised_atoms": 2, "distances_between_neighbours_ang": [2.58, 2.59, 2.59, 2.61, 2.62, 2.64, 2.7, 2.72, 2.79], "each_atom's_nearest_in_the_slab_ang": ["O 2.36, H 2.70", "H 2.92", "H 2.40", "H 2.75, H 2.84, O 3.00", "H 3.54", "O 2.47"], "heights_over_the_clean_slab's_highest_atom_but_H_ang": [1.13, 2.45, 2.61, 1.28, 3.63, 0.98], "largest_move_of_a_slab_atom_but_H_ang": 0.43, "bader_charge_e": -0.03, "atoms'_Hirshfeld_moments_muB": [0.0, 0.0, 0.0, 0.0, 0.0, 0.0], "moment_of_the_cell_muB": 0.0, "highest_filled_and_lowest_empty_level_on_the_mesh_from_the_vacuum_eV": [-5.88, -3.55], "binding_within_the_cluster_lifted_off_and_frozen_eV": 12.83, "binding_of_that_frozen_cluster_to_the_slab_eV": 1.7, "distance_to_its_periodic_image_ang": 7.7, "atoms_from_its_middle_ang": ["Au 2.70 -0.98 -0.88", "Au -1.44 0.55 0.43", "Au 1.35 0.65 0.59", "Au 0.08 -1.35 -0.73", "Au -0.19 2.49 1.62", "Au -2.49 -1.35 -1.03"], "nearest_slab_atoms_ang": ["O 4.44 -1.70 -2.30", "H 0.55 1.21 -1.60", "O -4.76 -1.51 -1.97", "H 3.41 1.52 -1.57", "H 5.19 -1.10 -2.16", "H -1.12 -3.89 -1.15", "H -4.96 -2.46 -2.00", "O 0.20 -2.81 -3.35", "O -3.54 0.32 -3.39", "O -2.39 -3.02 -3.78", "O 0.68 1.69 -2.44", "Si -4.74 -0.75 -3.44", "O 1.38 -0.48 -3.92", "O 4.27 1.84 -1.89"]}}, "states_in_HSE06+D3(BJ)": {"flat": {"moment_of_the_cell_muB": 0.0, "highest_filled_and_lowest_empty_level_on_the_mesh_from_the_vacuum_eV": [-6.03, -3.72]}, "heaped": {"moment_of_the_cell_muB": 0.0, "highest_filled_and_lowest_empty_level_on_the_mesh_from_the_vacuum_eV": [-6.26, -3.19]}, "clean slab": {"band_edges_from_the_vacuum_on_a_2x2_mesh_through_Gamma_eV": [-9.17, -1.4]}, "D3's_part_of_heaped_less_flat_which_can_jump_with_coordination_eV": 0.16}, "lone_adatom": {"binding_against_the_free_atom_eV": {"r²SCAN+rVV10": 0.55, "PBEsol": 0.45, "rev-vdW-DF2": 0.37, "HSE06+D3(BJ)": 0.34}, "in_r²SCAN+rVV10": {"each_atom's_nearest_in_the_slab_ang": ["H 2.28, O 2.34, H 2.49"], "heights_over_the_clean_slab's_highest_atom_but_H_ang": [1.41], "largest_move_of_a_slab_atom_but_H_ang": 0.49, "bader_charge_e": -0.01, "atoms'_Hirshfeld_moments_muB": [0.8], "moment_of_the_cell_muB": 1.0, "highest_filled_and_lowest_empty_level_on_the_mesh_from_the_vacuum_eV": [-6.17, -4.77]}}, "free_atom's_unpaired_electrons": {"r²SCAN+rVV10": 1.0, "PBEsol": 1.0, "rev-vdW-DF2": 1.0, "HSE06+D3(BJ)": 1.0}, "bulk_metal_cohesive_energy_eV": {"r²SCAN+rVV10": 3.82, "PBEsol": 3.73, "rev-vdW-DF2": 3.37}, "clean_slab_in_r²SCAN+rVV10": {"band_edges_from_the_vacuum_on_a_2x2_mesh_through_Gamma_eV": [-8.31, -1.59]}, "other_runs": "Those of the lone adatom, the clean slab and the other references are in this pair's record of two atoms, and each smaller cluster's in its own.", "run_times": ["relaxations with a learned potential, and not DFT, 5 runs (118 atoms): 1 to 43 s each on one shared H100.", "search for a cluster's structures on the learned potential PET-MAD-S v1.6.0 (118 atoms): 734 s on 8 vCPUs (Intel Xeon).", "search for a cluster's structures on the learned potential PET-OMat-S v1.0.0 (118 atoms): 1,180 s on 8 vCPUs (AMD EPYC).", "r²SCAN+rVV10 points of a first look at a cluster, in the DFT code, 11 runs (118 atoms): 93 to 305 s each on 8 vCPUs (AMD EPYC, Intel Xeon).", "r²SCAN+rVV10 points of a first look at a cluster (first steps chosen on PET-OMat-S v1.0.0, corrected to them), in the DFT code, 7 runs (118 atoms): 99 to 263 s each on 8 vCPUs (AMD EPYC, Intel Xeon).", "r²SCAN+rVV10 points of a first look at a cluster (first steps chosen on PET-MAD-S v1.6.0, corrected to them), in the DFT code, 5 runs (118 atoms): 111 to 347 s each on 8 vCPUs (AMD EPYC, Intel Xeon).", "r²SCAN+rVV10 points that relax a cluster, in the DFT code, 5 runs (118 atoms): 68 to 162 s each on 8 vCPUs (AMD EPYC, Intel Xeon).", "r²SCAN+rVV10 points that relax a cluster, with the search for lower states, in the DFT code, 3 runs (118 atoms): 389 to 584 s each on 16 vCPUs (AMD EPYC 9755, Intel Xeon).", "PBEsol points that relax a cluster, with the search for lower states, in the DFT code, 2 runs (118 atoms): 122 to 295 s each on 16 vCPUs (AMD EPYC, AMD EPYC 9755).", "rev-vdW-DF2 points that relax a cluster, with the search for lower states, in the DFT code, 2 runs (118 atoms): 184 to 274 s each on 16 vCPUs (Intel Xeon).", "HSE06+D3(BJ) single point of a cluster on its slab, with the search for lower states, in the DFT code, 2 runs (118 atoms): 857 to 2,797 s each on 32 vCPUs (AMD EPYC, Intel Xeon).", "r²SCAN+rVV10 single points of a cluster lifted off its slab, with the search for lower states, in the DFT code, 2 runs (6 atoms): 95 to 163 s each on 8 vCPUs (AMD EPYC 9755)."]}